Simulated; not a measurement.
{"material": "R-3c Ga₂O₃(01-12) on I4₁/amd SrCu₂O₂(100)", "family": "junctions of semiconductors and insulators", "design": {"substrate": "SrCu2O2", "film": "Ga2O3 R-3c", "fit": 1}, "method": "One abrupt interface between two stoichiometric slabs in vacuum, at 0 K, with the film strained to the substrate. Indices are on the axes of each space group's standard setting. Each crystal was relaxed beforehand in r²SCAN+rVV10 in VASP. The learned potential PET-MAD ranked its faces and endings, and with D3 chose the arrangement, and but for magnetic metals and some other magnets set the film's thinning and inner displacements and each slab's far face, which DFT holds as they are. r²SCAN+rVV10 in our DFT code (PAW, 480 eV, dipole correction) relaxed up to 6 Å on each side of the interface, and the same atoms of each slab alone, for up to three pairs of endings. The values are those of the pair with the highest work of separation less the cost of its two cuts, which is the potential's less what the bare slabs gain in DFT. Band edges are those of the unstrained bulk crystals in HSE06, plus any spin–orbit shift from r²SCAN in VASP, lined up by the atoms' potentials in each slab's middle, and followed to the interface along any field there.", "check_against_measurements": {"summary": "The valence offsets were compared with published measurements on 103 pairs, whatever face was measured, and the conduction offsets on 40, many of them derived from measured gaps. They were 0.91 and 0.93 eV off (root mean square). Half of the valence offsets were within 0.38 eV, but 19 missed by over 1 eV, and the worst by 3.9 eV. Sorted afterwards, those with a face that is said to be made neutral by a partly filled plane, or with a warning of a field, did no better than predicting no change, and those with a gap of over 6 eV were about 1.2 eV off. The work and the dipole are unchecked. About a fifth of the library was added after this comparison: most of its magnets, ordered alloys and semimetals, every crystal of over 24 atoms, and those with Pr, Nd or a noble gas.", "properties": {"valence offset": {"bar": "missed, with a mean error in a change of 0.92 eV, against a bar of 0.35 and 1.76 for predicting no change", "least_change_taken_as_resolved": "0.95 eV"}, "conduction offset": {"bar": "missed, with a mean error in a change of 0.70 eV, against a bar of 0.35 and 1.42 for predicting no change", "least_change_taken_as_resolved": "0.95 eV"}}}, "known_limit": "Our DFT code often warns that a k-mesh, which is shifted off Γ, lacks the crystal's symmetry. For 107 bulk crystals with that warning, the HSE06 gaps were within 0.1 eV of VASP's. Its effect on the slabs is untested.", "warnings": ["Nothing tests how far the two crystals would react in time, or whether this interface could be grown. Other faces, endings or oxygen contents can give very different values."], "caution": "Some of these results are doubtful; see the notes after them.", "substrate": {"formula": "SrCu2O2", "space_group": "I4_1/amd", "lattice_lengths_A": [5.418, 5.418, 9.833], "face": "(100)", "cells_in_the_ending": 1, "outer_planes_before_relaxing": "Cu, Sr₂Cu₂O₄ at 1.4 Å, Cu₂ at 2.7 Å (the cut goes through a plane of Cu₂, and leaves it partly filled, with Cu)", "on_the_relaxed_bare_face": "each element's outermost atom lies at a depth of 0.0 Å for Cu, 0.4 Å for O and 0.5 Å for Sr", "hse06_gap_eV": 3.09, "r2scan_rvv10_gap_without_spin_orbit_coupling_eV": 2.03, "spin_orbit_coupling_included": true, "bare_ionisation_energy_eV": 4.73, "bare_electron_affinity_eV": 1.64}, "film": {"formula": "Ga2O3", "space_group": "R-3c", "lattice_lengths_A": [4.985, 4.985, 13.421], "face": "(01-12)", "cells_in_the_ending": 1, "outer_planes_before_relaxing": "O₂, Ga₂ at 0.3 Å, O₂ at 1.1 Å, Ga₂ at 1.9 Å", "on_the_relaxed_bare_face": "each element's outermost atom lies at a depth of 0.0 Å for O and 0.4 Å for Ga", "note": "The lattice lengths are the unstrained crystal's, and the bare levels the strained film's.", "hse06_gap_eV": 4.63, "r2scan_rvv10_gap_without_spin_orbit_coupling_eV": 3.53, "spin_orbit_coupling_included": true, "bare_ionisation_energy_eV": 8.15, "bare_electron_affinity_eV": 3.51}, "fit": "2 cells of Ga₂O₃(01-12) on 1 of SrCu₂O₂(100), with [01-1-1] along [010], in 53.3 Å² and 170 atoms; the film is strained by +1.8% and −1.4% in the plane and +0.0% along its normal", "values": {"valence_offset_eV": -2.01, "conduction_offset_eV": -0.47, "work_of_separation_J_per_m2": 1.86, "shortest_distance_across_A": 1.91, "interface_dipole_eV": 1.41, "alignment": "staggered (type II), with the lower conduction edge in Ga₂O₃ and the higher valence edge in SrCu₂O₂"}, "standard_errors": {}, "definitions": {"valence_offset_eV": "The film's valence edge less the substrate's.", "conduction_offset_eV": "The film's conduction edge less the substrate's.", "work_of_separation_J_per_m2": "The energy to part the interface into two relaxed slabs, with the film still strained.", "shortest_distance_across_A": "The shortest distance between an atom of the substrate and one of the film.", "interface_dipole_eV": "How far joining raises the film's levels against the substrate's, from where a common vacuum level puts them."}, "search": ["the learned potential PET-MAD, with D3's dispersion, relaxed 32 placings, and has a work of separation of 1.93 J/m² for this one", "SrCu₂O₂ ends, before relaxing and in one cell of its face, in Cu, Sr₂Cu₂O₄ at 1.4 Å, Cu₂ at 2.7 Å (the cut goes through a plane of Cu₂, and leaves it partly filled, with Cu)", "Ga₂O₃ ends, before relaxing and in one cell of its face, in O₂, Ga₂ at 0.3 Å, O₂ at 1.1 Å, Ga₂ at 1.9 Å"], "other_endings": [], "bonding": "shortest distance across 1.91 Å (Ga–O, the film's atom first); contacts within 1.17 times their covalent radii and 0.7 Å of both atoms' shortest: Ga–O 3.8 per nm² at 1.91–2.00 Å, O–Cu 3.8 per nm² at 1.92–2.22 Å, O–Sr 3.8 per nm² at 2.40–2.43 Å, Ga–Cu 1.9 per nm² at 2.56 Å", "structure": {"cell_A": [[5.418, 0.0, 0.0], [0.0, 9.833, 0.0], [0.0, 0.0, 50.4]], "symbols": "Cu Sr Sr Cu Cu O O O O Cu Cu Sr Sr Cu Cu O O O O Cu Cu Sr Sr Cu Cu O O O O Cu Cu Sr Sr Cu Cu O O O O Cu Cu Sr Sr Cu Cu O O O O Cu Cu Sr Sr Cu Cu O O O O Cu Cu Sr Sr Cu Cu O O O O Cu O O Ga Ga O O Ga Ga O O O O Ga Ga O O Ga Ga O O O O Ga Ga O O Ga Ga O O O O Ga Ga O O Ga Ga O O O O Ga Ga O O Ga Ga O O O O Ga Ga O O Ga Ga O O O O Ga Ga O O Ga Ga O O O O Ga Ga O O Ga Ga O O O O Ga Ga O O Ga Ga O O O O Ga Ga O O Ga Ga O O", "substrate_atoms": 70, "positions_from_the_learned_potential_A": [[5.42, 0.55, 7.44], [2.71, 2.34, 8.02], [0.0, 4.89, 8.0], [1.36, 8.48, 7.96], [4.05, 8.47, 7.97], [5.42, 2.39, 7.9], [2.7, 4.7, 8.03], [2.71, 9.7, 8.15], [5.42, 7.28, 8.14], [2.71, 5.97, 9.31], [0.0, 1.54, 9.61], [5.42, 7.35, 10.69], [2.71, 9.76, 10.72], [4.06, 3.64, 10.69], [1.36, 3.64, 10.69], [2.71, 7.28, 10.63], [5.42, 0.03, 10.74], [0.0, 4.89, 10.73], [2.71, 2.39, 10.7], [0.0, 1.19, 12.13], [2.71, 6.1, 12.03], [2.71, 2.46, 13.43], [5.42, 4.92, 13.43], [1.35, 8.6, 13.43], [4.06, 8.6, 13.43], [0.0, 2.47, 13.43], [2.71, 4.9, 13.43], [2.71, 0.01, 13.43], [5.42, 7.36, 13.43], [2.71, 6.15, 14.78], [0.0, 1.23, 14.78], [0.0, 7.37, 16.14], [2.71, 0.0, 16.14], [4.06, 3.69, 16.14], [1.35, 3.69, 16.14], [2.71, 7.39, 16.14], [5.42, 9.82, 16.14], [0.0, 4.93, 16.14], [2.71, 2.44, 16.14], [0.0, 1.23, 17.49], [2.71, 6.15, 17.49], [2.71, 2.46, 18.85], [0.0, 4.92, 18.85], [1.35, 8.6, 18.85], [4.06, 8.6, 18.85], [0.0, 2.47, 18.85], [2.71, 4.9, 18.85], [2.71, 0.01, 18.85], [5.42, 7.36, 18.85], [2.71, 6.06, 20.27], [5.41, 1.19, 20.14], [5.41, 7.33, 21.6], [2.7, 9.79, 21.54], [4.08, 3.65, 21.57], [1.35, 3.64, 21.57], [2.72, 7.31, 21.6], [5.41, 9.77, 21.46], [0.01, 4.88, 21.56], [2.72, 2.43, 21.54], [0.02, 1.23, 22.77], [2.71, 6.32, 23.16], [2.78, 2.4, 24.34], [0.1, 4.83, 24.3], [1.33, 8.49, 24.22], [3.93, 8.45, 24.19], [0.02, 2.24, 24.31], [2.62, 5.07, 24.5], [2.64, 9.8, 24.02], [5.34, 7.25, 24.51], [5.28, 0.54, 25.11], [1.85, 8.15, 42.96], [4.56, 9.13, 42.96], [0.93, 9.72, 42.54], [3.64, 2.65, 42.54], [5.17, 1.54, 41.98], [2.46, 1.0, 41.98], [1.27, 2.45, 41.17], [3.98, 0.08, 41.17], [0.5, 9.1, 40.73], [3.21, 8.19, 40.73], [4.13, 0.8, 39.38], [1.43, 1.74, 39.38], [3.35, 2.5, 39.01], [0.64, 0.03, 39.01], [2.15, 8.9, 38.26], [4.86, 8.38, 38.26], [3.65, 0.03, 37.49], [0.94, 2.5, 37.5], [2.87, 1.75, 37.16], [0.16, 0.79, 37.16], [1.09, 8.16, 35.73], [3.81, 9.12, 35.73], [0.31, 0.04, 35.39], [3.02, 2.49, 35.39], [4.53, 1.53, 34.63], [1.82, 1.0, 34.63], [0.61, 2.49, 33.86], [3.32, 0.04, 33.86], [5.25, 9.12, 33.52], [2.54, 8.16, 33.52], [3.47, 0.79, 32.1], [0.77, 1.75, 32.1], [2.69, 2.5, 31.76], [5.4, 0.03, 31.76], [1.48, 8.91, 30.99], [4.2, 8.37, 31.01], [2.98, 0.05, 30.28], [0.28, 2.51, 30.27], [2.21, 1.75, 29.86], [4.91, 0.8, 29.88], [0.43, 8.08, 28.51], [3.16, 9.09, 28.55], [5.12, 9.78, 28.22], [2.34, 2.6, 28.13], [3.72, 1.57, 27.2], [1.1, 0.98, 27.34], [5.39, 2.54, 26.73], [2.69, 9.79, 26.82], [4.56, 9.16, 26.39], [1.85, 8.2, 26.37], [1.85, 3.24, 42.96], [4.56, 4.21, 42.96], [0.93, 4.8, 42.54], [3.64, 7.57, 42.54], [5.17, 6.45, 41.98], [2.46, 5.91, 41.98], [1.27, 7.37, 41.17], [3.98, 5.0, 41.17], [0.5, 4.18, 40.73], [3.21, 3.27, 40.73], [4.13, 5.71, 39.38], [1.43, 6.65, 39.38], [3.35, 7.42, 39.01], [0.64, 4.95, 39.01], [2.15, 3.99, 38.26], [4.86, 3.46, 38.26], [3.65, 4.95, 37.49], [0.94, 7.42, 37.5], [2.87, 6.66, 37.16], [0.16, 5.7, 37.16], [1.09, 3.24, 35.73], [3.81, 4.2, 35.73], [0.31, 4.96, 35.39], [3.02, 7.4, 35.39], [4.53, 6.45, 34.63], [1.82, 5.92, 34.63], [0.61, 7.41, 33.86], [3.32, 4.96, 33.86], [5.25, 4.21, 33.52], [2.54, 3.24, 33.52], [3.47, 5.7, 32.1], [0.77, 6.66, 32.1], [2.69, 7.42, 31.76], [5.4, 4.95, 31.76], [1.48, 3.99, 31.0], [4.19, 3.46, 31.0], [2.99, 4.95, 30.26], [0.28, 7.39, 30.27], [2.21, 6.65, 29.86], [4.91, 5.7, 29.87], [0.38, 3.26, 28.52], [3.11, 4.27, 28.49], [5.0, 4.97, 28.09], [2.35, 7.35, 28.1], [3.84, 6.44, 27.2], [1.08, 5.89, 27.16], [0.01, 7.44, 26.53], [2.69, 4.96, 26.42], [4.46, 4.1, 26.3], [1.74, 3.27, 26.33]], "relaxed_positions_A": [[5.42, 0.55, 7.44], [2.71, 2.34, 8.02], [0.0, 4.89, 8.0], [1.36, 8.48, 7.96], [4.05, 8.47, 7.97], [5.42, 2.39, 7.9], [2.7, 4.7, 8.03], [2.71, 9.7, 8.15], [5.42, 7.28, 8.14], [2.71, 5.97, 9.31], [0.0, 1.54, 9.61], [5.42, 7.35, 10.69], [2.71, 9.76, 10.72], [4.06, 3.64, 10.69], [1.36, 3.64, 10.69], [2.71, 7.28, 10.63], [5.42, 0.03, 10.74], [0.0, 4.89, 10.73], [2.71, 2.39, 10.7], [0.0, 1.19, 12.13], [2.71, 6.1, 12.03], [2.71, 2.46, 13.43], [5.42, 4.92, 13.43], [1.35, 8.6, 13.43], [4.06, 8.6, 13.43], [0.0, 2.47, 13.43], [2.71, 4.9, 13.43], [2.71, 0.01, 13.43], [5.42, 7.36, 13.43], [2.71, 6.15, 14.78], [0.0, 1.23, 14.78], [0.0, 7.37, 16.14], [2.71, 0.0, 16.14], [4.06, 3.69, 16.14], [1.35, 3.69, 16.14], [2.71, 7.39, 16.14], [5.42, 9.82, 16.14], [0.0, 4.93, 16.14], [2.71, 2.44, 16.14], [0.0, 1.23, 17.49], [2.71, 6.15, 17.49], [2.71, 2.46, 18.85], [0.0, 4.92, 18.85], [1.35, 8.6, 18.85], [4.06, 8.6, 18.85], [0.0, 2.47, 18.85], [2.71, 4.9, 18.85], [2.71, 0.01, 18.85], [5.42, 7.36, 18.85], [2.71, 6.07, 20.26], [5.41, 1.2, 20.15], [5.41, 7.35, 21.56], [2.7, 9.79, 21.55], [4.07, 3.65, 21.58], [1.35, 3.64, 21.57], [2.72, 7.31, 21.59], [5.41, 9.79, 21.48], [0.0, 4.88, 21.56], [2.71, 2.43, 21.57], [0.01, 1.26, 22.78], [2.7, 6.32, 23.16], [2.77, 2.42, 24.3], [0.09, 4.84, 24.25], [1.33, 8.47, 24.24], [3.92, 8.43, 24.2], [0.01, 2.27, 24.35], [2.62, 5.07, 24.49], [2.64, 9.8, 24.08], [5.34, 7.23, 24.54], [5.27, 0.53, 25.09], [1.85, 8.15, 42.95], [4.56, 9.12, 42.95], [0.93, 9.71, 42.54], [3.63, 2.65, 42.54], [5.17, 1.53, 41.98], [2.46, 0.99, 41.98], [1.26, 2.45, 41.16], [3.97, 0.08, 41.16], [0.5, 9.09, 40.73], [3.21, 8.18, 40.73], [4.13, 0.79, 39.38], [1.42, 1.73, 39.38], [3.35, 2.5, 39.0], [0.64, 0.03, 39.0], [2.14, 8.9, 38.25], [4.85, 8.37, 38.25], [3.65, 0.03, 37.49], [0.94, 2.5, 37.49], [2.86, 1.74, 37.15], [0.15, 0.78, 37.15], [1.09, 8.16, 35.72], [3.8, 9.12, 35.72], [0.31, 0.04, 35.38], [3.02, 2.48, 35.38], [4.52, 1.53, 34.62], [1.81, 1.0, 34.62], [0.61, 2.49, 33.86], [3.32, 0.04, 33.86], [5.24, 9.12, 33.52], [2.53, 8.16, 33.52], [3.47, 0.78, 32.09], [0.76, 1.74, 32.09], [2.69, 2.5, 31.75], [5.4, 0.03, 31.75], [1.48, 8.9, 31.01], [4.2, 8.37, 31.02], [2.98, 0.04, 30.26], [0.28, 2.51, 30.25], [2.21, 1.75, 29.87], [4.91, 0.79, 29.89], [0.43, 8.1, 28.51], [3.16, 9.08, 28.55], [5.11, 9.8, 28.2], [2.35, 2.58, 28.12], [3.76, 1.55, 27.25], [1.12, 0.98, 27.35], [5.41, 2.53, 26.68], [2.7, 9.79, 26.79], [4.57, 9.15, 26.4], [1.86, 8.19, 26.38], [1.85, 3.23, 42.95], [4.56, 4.21, 42.95], [0.93, 4.8, 42.54], [3.63, 7.56, 42.54], [5.17, 6.45, 41.98], [2.46, 5.91, 41.98], [1.26, 7.37, 41.16], [3.97, 4.99, 41.16], [0.5, 4.18, 40.73], [3.21, 3.26, 40.73], [4.13, 5.71, 39.38], [1.42, 6.65, 39.38], [3.35, 7.42, 39.0], [0.64, 4.94, 39.0], [2.14, 3.98, 38.25], [4.85, 3.46, 38.25], [3.65, 4.95, 37.49], [0.94, 7.41, 37.49], [2.86, 6.66, 37.15], [0.15, 5.7, 37.15], [1.09, 3.24, 35.72], [3.8, 4.2, 35.72], [0.31, 4.95, 35.38], [3.02, 7.4, 35.38], [4.52, 6.44, 34.62], [1.81, 5.91, 34.62], [0.61, 7.41, 33.86], [3.32, 4.96, 33.86], [5.24, 4.2, 33.52], [2.53, 3.24, 33.52], [3.47, 5.7, 32.09], [0.76, 6.66, 32.09], [2.69, 7.41, 31.75], [5.4, 4.94, 31.75], [1.49, 3.99, 31.01], [4.2, 3.45, 31.02], [2.99, 4.94, 30.25], [0.27, 7.39, 30.25], [2.21, 6.65, 29.87], [4.92, 5.69, 29.87], [0.39, 3.24, 28.51], [3.12, 4.25, 28.5], [5.0, 4.96, 28.08], [2.35, 7.35, 28.1], [3.85, 6.44, 27.22], [1.1, 5.89, 27.19], [0.01, 7.43, 26.53], [2.69, 4.96, 26.4], [4.49, 4.12, 26.31], [1.77, 3.26, 26.34]], "largest_force_eV_per_A": 0.04}, "notes_on_the_results": {"warnings": ["SrCu₂O₂'s bare levels, and so the dipole, are those of its partly filled plane, and may be far from a real surface's. So may the line-up, where the crystals hardly bond."]}, "run_times": ["structure search with the learned potential PET-MAD and D3 (170 atoms): 467 s on 16 vCPUs (AMD EPYC).", "r²SCAN+rVV10 potentials and edges of a bulk crystal in our DFT code, 2 runs (10 atoms): 5 to 8 s each on 16 vCPUs (AMD EPYC, Intel Xeon).", "HSE06 band edges of a bulk crystal in our DFT code, 2 runs (10 atoms): 7 to 11 s each on 16 vCPUs (AMD EPYC).", "r²SCAN+rVV10 relaxation of a slab in our DFT code, 3 runs (70 to 170 atoms): 64 to 2,005 s each on 16 vCPUs (AMD EPYC, Intel Xeon).", "r²SCAN+rVV10 single point of a slab in our DFT code, 3 runs (70 to 170 atoms): 35 to 309 s each on 16 vCPUs (AMD EPYC)."]}